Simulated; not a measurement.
{"formula": "SnP7", "space_group": "P2_1/c", "property": "electric field gradients and quadrupole couplings", "method": {"name": "r²SCAN", "program": "dft", "known_error": "In our tests on 74 crystals, 83 quadrupole couplings of various elements lay typically 10% from the measured ones, and within 25% four times in five, though small ones can be far off."}, "notes": ["The gradients are for atoms at rest. Vzz is the tensor's principal value of largest size. A site's number counts its element's sites in the structure's order.", "Spin–orbit coupling is left out, which can move the gradients at and beside Sn. In our tests it moved some heavy elements' by next to nothing, and Bi's in Bi₂Se₃ by over half."], "values": {"sites": {"Sn": {"Vzz_1e21_V_per_m2": -15.2, "asymmetry": 0.14}, "P1": {"Vzz_1e21_V_per_m2": -6.68, "asymmetry": 0.69, "Vzz_axis": "at 87° to its shortest bond (to P)"}, "P2": {"Vzz_1e21_V_per_m2": -6.82, "asymmetry": 0.17, "Vzz_axis": "at 64° to its shortest bond (to P)"}, "P3": {"Vzz_1e21_V_per_m2": -7.17, "asymmetry": 0.15, "Vzz_axis": "along b"}, "P4": {"Vzz_1e21_V_per_m2": -7.92, "asymmetry": 0.08, "Vzz_axis": "along b"}, "P5": {"Vzz_1e21_V_per_m2": -8.87, "asymmetry": 0.06, "Vzz_axis": "at 69° to its shortest bond (to P)"}, "P6": {"Vzz_1e21_V_per_m2": -7.36, "asymmetry": 0.23, "Vzz_axis": "at 59° to its shortest bond (to P)"}, "P7": {"Vzz_1e21_V_per_m2": -8.06, "asymmetry": 0.74, "Vzz_axis": "at 74° to its shortest bond (to P)"}}}, "structure": {"cell": {"a": 9.748, "b": 6.763, "c": 12.734, "beta": 122.23}, "sites": [["Sn", "4e", 0.1815, 0.031, 0.4214], ["P", "4e", 0.0414, 0.0901, 0.8202], ["P", "4e", 0.0532, 0.0876, 0.0866], ["P", "4e", 0.2673, 0.5813, 0.4038], ["P", "4e", 0.2932, 0.5581, 0.6882], ["P", "4e", 0.3619, 0.0701, 0.801], ["P", "4e", 0.3988, 0.0803, 0.0878], ["P", "4e", 0.4052, 0.1147, 0.3617]], "relaxed_in": "r²SCAN", "starting_structure": "a guess, made by putting other elements into another crystal's structure, and relaxing or resizing it with learned potentials"}, "ground_state": {"method": "r²SCAN", "program": "dft", "energy_above_hull_meV_per_atom": 13, "magnetic_order": "none"}, "notes_on_the_results": {"notes": ["By Löwdin's projections, P4's p orbital along the axis of Vzz holds 1.36 electrons, and the two across it 0.96 each on average; P5's p orbital along the axis of Vzz holds 1.38 electrons, and the two across it 0.96 each on average; P7's p orbital along the axis of Vzz holds 1.42 electrons, and the two across it 1.02 each on average. These counts move charge from anions to cations, so they compare only between sites with like neighbours, and to about 0.03 electron. In our tests such counts followed large changes of a gradient, but not always those of about 10%.", "The remaining notes are on the crystal's structure and ground state.", "At its size, the gap in r²SCAN is typically 20 to 40% too narrow, by our tests, and can be under half the real one."]}, "run_times": {"this_property": ["r²SCAN single point with electric field gradients (32 atoms, 60 k-points): 12 s on 16 vCPUs (AMD EPYC).", "r²SCAN single point (32 atoms, 60 k-points): 22 s on 16 vCPUs (AMD EPYC).", "Together these used 9.1 vCPU-minutes."]}}